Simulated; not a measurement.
{"property": "local vibrational modes of a defect", "host": "β-Si₃N₄", "formula": "Si3N4", "defect": "O on a site of N paired with a vacancy of N", "symbol": "O_N–v_N", "charge": "-1", "space_group_of_the_host": "P6_3/m", "series": ["Local modes of O on a site of N paired with another defect, in β-Si₃N₄", "Local modes of O_N–v_N in β-Si₃N₄, by charge", "Local modes of O_N–v_N(-1) across hosts"], "method": "Every value is calculated by DFT, and not measured, in the plane-wave PAW program VASP 6.6.1, and is in the meta-GGA r²SCAN unless it's under another method's name. The cell has 84 sites, on the lattice of r²SCAN in our DFT code, with one mean-value k-point, a cutoff of 500 eV and the PAW files N_GW_new, O_GW_new and Si. Its charge has a uniform background, and its forces no correction for that. Each run began with a rough one in PBEsol, from neutral atoms, whose mismatch in charge can set off a BRMIX warning there. The form and spin that it starts from were the lowest at this charge in HSE06, in a search of many sites, shapes and spins in our DFT code, on an earlier build, in which this charge is stable for some Fermi levels. That leaves out states whose carrier spreads into the host's bands. Such a search misses a lower form in about 4% of cases. r²SCAN relaxed that start, and moved the light atom (O#1) by ±0.02 Å along three axes. The other force constants began as the perfect supercell's in r²SCAN, with guessed springs for new bonds. Those that a local mode needs were then calculated, by further moves along it, until at least 95% of it lay along calculated moves. That analysis is by our own code. To compare methods, the screened hybrid HSE06 and the GGAs PBEsol and RPBE were each set to relax the defect in that cell, and to move one light atom there along its stiffest axis. All keep that one lattice. Each method's own would change its values. There is no dispersion term, spin–orbit coupling, temperature or zero-point expansion of the lattice.", "lab_check": "For modes of heavier atoms, r²SCAN passed a check against 45 measured lines in semiconductors, with none in an oxide. It found no mode for one. Its harmonic values of the rest were 2.0% off on average and 9% at worst, and its changes between defects in one host were 8% off, with the right sign in 269 of the 270 that were over 3%. HSE06 was about 2% off, and PBEsol and RPBE 3 to 4% too low. Over both H and heavier atoms, 45 isotope shifts were 4.6% off. Most of the measured lines were read in abstracts, reviews and tables, and no mode in a gap of the host's bands was among them.", "known_error": "In 95 defects in oxides, nitrides and other crystals with wide gaps, a cell of about twice this size changed local modes by 0.5% on average and 2.6% at most, but for one that relaxed otherwise. A 2×2×2 k-mesh changed those of about 120 defects by 0.2% on average and 3% at most. Harder PAW files at 950 eV changed 115 defects' modes by 0.5% on average and 7% at most. Moving every atom changed three defects' by at most 0.2%. A mode near a band's edge can count as local in one cell and not in another, and one can be missed if it's weakly localised, above all in a gap, or if it lies mostly on a displaced neighbour. Under 1,000 cm⁻¹ HSE06's values, which come from its forces, are now and then rough. ", "definitions": "A local mode here lies outside the perfect crystal's phonon bands (over 1% above their top, or in a gap and 2.5% clear of them), and has at least 30% of its kinetic energy on the light atoms and their neighbours. The defect's other atoms may have modes of their own, which are given apart, and only where they were calculated and lie over 2% above the bands. The point group is that of the atoms within about 3 Å of the defect, to 0.05 Å. Modes that it makes degenerate are given as one, at their mean, since the cell's shape and its k-points can split them, and can lower the point group too. Wavenumbers are harmonic unless they're called anharmonic, and are for each element's commonest isotope. Whether a mode shows in infrared absorption or Raman scattering isn't calculated. A light atom's force constants and own wavenumbers are with every other atom held, along its three principal axes, and aren't lines of a spectrum. Its quartiles are those of the wavenumbers among which its kinetic energy along that axis is shared once all atoms move. Inside the host's bands these are rough, since they rest mostly on the perfect crystal's force constants, and are no sharp lines. A small v is a vacancy.", "notes": ["In the search this charge was stable over less than 0.15 eV of Fermi levels in HSE06, so it may not occur in equilibrium."], "structure_in_r²SCAN": {"shape": "One Si lies between the sites, with 2 N at 1.91 Å and 2 Si at 2.33 Å. One O lies on a 3-fold site of N, with 2 Si at 1.65 Å. A 4-fold site of Si is empty, 1.00 Å from the Si and 1.92 Å from the O. A 3-fold site of N is empty, 1.04 Å from the Si and 2.93 Å from the O. The two empty sites are 1.73 Å apart. Those two atoms are 2.76 Å apart.", "point_group": "Cs", "atoms_Å": {"O#1": "0.000 0.000 0.000", "Si#2": "1.554 0.540 0.011", "Si#3": "-1.411 0.856 0.001", "Si#4": "0.297 -2.743 0.013"}, "largest_force_left_eV/Å": 0.004}, "electrons_in_r²SCAN": {"net_spin_μB": 1, "moments_in_the_atoms'_spheres_μB": {"Si#4": 0.25}, "least_gap_within_one_spin_at_the_k_point_eV": 2.05, "energies_of_other_net_spins_above_it_unrelaxed_eV": {"3 μB": 2.05}}, "top_of_the_host's_phonon_bands_in_r²SCAN": "1121 cm⁻¹, from the force constants of a perfect cell of 168 sites. Those lack the long-range field of the longest longitudinal optical waves, which may lie higher, or in a gap. Without that field a gap among the optical bands can also close, and a mode in it then isn't listed.", "local_modes": "In r²SCAN none was found about O#1, whose motion is shared among the host's own modes, or only weakly localised.", "light_atoms_in_r²SCAN": [{"atom": "O#1", "neighbours_Å": {"Si#2": 1.646, "Si#3": 1.651}, "angle_between_them_°": 130, "principal_axes": [{"axis": "-1.00 0.08 0.00", "force_constant_eV/Å²": 43.5, "own_wavenumber_cm⁻¹": 860, "quartiles_cm⁻¹": [880, 930, 980]}, {"axis": "0.08 1.00 0.02", "force_constant_eV/Å²": 15.4, "own_wavenumber_cm⁻¹": 511, "quartiles_cm⁻¹": [290, 480, 690]}, {"axis": "0.00 -0.02 1.00", "force_constant_eV/Å²": 7.64, "own_wavenumber_cm⁻¹": 360, "quartiles_cm⁻¹": [290, 330, 370]}]}], "own_wavenumber_of_O#1_along_its_stiffest_axis": {"by_method_cm⁻¹": {"r²SCAN": 860, "HSE06": 864, "PBEsol": 830, "RPBE": 828}, "methods'_range_as_%_of_their_mean": 4.3}, "bonds_by_method_Å": {"mean from O#1 to Si#2 and Si#3": {"r²SCAN": 1.648, "HSE06": 1.647, "PBEsol": 1.659, "RPBE": 1.661}}, "host_crystal": {"primitive_cell_Å": ["0.0000 0.0000 -2.9061", "3.8027 -6.5865 0.0000", "-7.6055 0.0000 0.0000"], "supercell_matrices": {"84 sites": [[2, 1, 0], [2, -1, -1], [-2, 0, -1]]}}, "run_times": ["r²SCAN relaxation, force constants and local modes, in VASP, in the small cell (83 atoms): 1,957 s on 16 vCPUs (AMD EPYC).", "HSE06 relaxation and displacements, in VASP, in the small cell (83 atoms): 677 s on 32 vCPUs (AMD EPYC).", "PBEsol relaxation and displacements, in VASP, in the small cell (83 atoms): 389 s on 16 vCPUs (Intel Xeon).", "RPBE relaxation and displacements, in VASP, in the small cell (83 atoms): 543 s on 16 vCPUs (AMD EPYC).", "r²SCAN single point at another spin, in VASP, in the small cell (83 atoms): 141 s on 16 vCPUs (Intel Xeon)."]}